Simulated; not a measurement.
{"material": "amorphous Ge₂₁S₇₉", "family": "chalcogenide glasses", "design": {"Ge": 21, "As": 0, "Sb": 0, "Si": 0, "Ga": 0, "chalcogens": {"S": 100}}, "nominal_atomic_percent": {"Ge": 21, "S": 79.0}, "method": "One small cell of this glass, which a learned potential quenched from the melt. r²SCAN-D3 in the DFT code relaxed the atoms without spin, in a cell whose volume the potential had set, and HSE06 was run on the result. A gap lies between a cell's highest filled and lowest empty levels at Γ. The gap without tail states leaves about four orbitals per hundred atoms out of each band. The formation energy is from the elements' crystals, with no correction. The quench is many orders of magnitude faster than any real melt's, and the glass has no hydrogen or pores, so a deposited film may be denser or lighter. This composition may crystallise or unmix when it is really melted. In tests r²SCAN-D3 lowered the potential's resting cells by 20 to 75 meV/atom, so the potential's structures are approximate.", "check_against_measurements": "None of these values has been checked against measurements.", "atoms_in_the_cell": {"Ge": 17, "S": 64}, "shows_crystalline_order": false, "formation_energy_ev_per_atom": -0.15, "r2scan_gap_ev": 2.034, "r2scan_gap_without_tail_states_ev": 2.437, "hse06_gap_ev": 2.808, "hse06_gap_without_tail_states_ev": 3.208, "relaxation": {"converged": true, "steps": 11, "energy_change_ev": -1.77, "largest_force_left_ev_per_angstrom": 0.033}, "structure_from_the_learned_potential": {"cubic_cell_side_angstrom": 13.4, "positions_angstrom": {"Ge": [[2.275, 6.386, 7.963], [4.572, 5.37, 10.228], [9.842, 10.682, 4.364], [12.027, 11.78, 8.927], [0.272, 7.859, 1.347], [10.157, 0.26, 6.586], [5.994, 2.254, 11.137], [1.103, 12.598, 10.971], [9.177, 3.599, 12.209], [9.324, 7.08, 12.232], [5.981, 11.953, 10.538], [2.974, 4.52, 5.299], [5.339, 6.471, 6.686], [10.49, 9.106, 1.407], [6.843, 1.617, 5.558], [3.385, 12.318, 12.78], [3.908, 1.241, 5.109]], "S": [[7.726, 3.546, 10.519], [1.321, 10.627, 2.784], [9.867, 9.291, 8.395], [8.477, 10.821, 8.527], [7.881, 0.59, 13.1], [4.575, 10.828, 9.175], [5.063, 2.101, 6.82], [11.536, 10.058, 7.558], [10.475, 7.57, 3.079], [11.028, 5.363, 10.133], [3.161, 6.437, 1.298], [10.695, 8.636, 4.82], [3.678, 11.291, 6.032], [5.696, 0.708, 3.86], [11.223, 3.66, 11.261], [7.641, 10.636, 4.933], [2.681, 6.565, 10.131], [12.748, 0.375, 11.756], [2.386, 4.575, 0.863], [12.717, 5.464, 6.793], [5.074, 5.173, 4.882], [3.612, 7.838, 6.919], [11.21, 12.264, 5.218], [3.145, 13.137, 1.462], [8.869, 5.342, 0.167], [0.532, 4.851, 0.055], [12.347, 9.169, 0.166], [7.958, 13.4, 6.613], [8.057, 11.07, 10.544], [4.376, 11.769, 2.371], [8.106, 7.236, 10.344], [1.636, 6.144, 4.486], [2.188, 7.832, 0.165], [0.828, 12.143, 8.811], [6.348, 7.894, 11.14], [5.137, 11.733, 7.384], [13.151, 5.371, 4.789], [9.382, 1.86, 0.223], [5.443, 11.52, 12.649], [10.139, 11.145, 2.211], [11.572, 10.761, 10.888], [11.437, 12.275, 12.261], [2.886, 0.499, 11.285], [0.192, 7.148, 7.572], [7.209, 7.717, 6.393], [5.917, 5.221, 8.446], [2.543, 4.223, 7.464], [2.518, 12.958, 5.696], [7.965, 3.436, 4.89], [4.034, 3.31, 10.873], [6.061, 0.589, 9.656], [10.845, 0.254, 8.72], [5.52, 6.276, 12.069], [3.357, 10.064, 2.691], [9.663, 2.507, 4.232], [11.399, 6.961, 11.36], [0.498, 8.861, 3.361], [7.002, 8.708, 4.598], [12.784, 5.788, 1.483], [6.133, 1.675, 13.3], [8.79, 8.897, 13.387], [10.802, 2.307, 5.923], [2.514, 2.683, 4.123], [1.728, 10.878, 12.274]]}}, "structure_relaxed_by_dft": {"cubic_cell_side_angstrom": 13.4, "positions_angstrom": {"Ge": [[2.205, 6.498, 7.945], [4.635, 5.501, 10.111], [9.758, 10.774, 4.378], [11.868, 11.65, 8.976], [0.215, 7.716, 1.497], [10.229, 0.346, 6.632], [6.054, 2.236, 10.951], [0.958, 12.471, 11.029], [9.341, 3.423, 12.057], [9.536, 6.967, 12.237], [5.948, 11.919, 10.418], [2.919, 4.574, 5.272], [5.278, 6.753, 6.587], [10.455, 9.084, 1.455], [7.019, 1.841, 5.553], [3.373, 12.38, 12.68], [4.138, 1.385, 5.23]], "S": [[7.993, 3.14, 10.297], [1.235, 10.543, 2.628], [9.805, 9.067, 8.671], [8.082, 10.107, 8.571], [7.775, 0.555, 13.03], [4.62, 10.587, 9.199], [5.292, 2.456, 6.807], [11.252, 10.056, 7.544], [10.338, 7.639, 3.168], [11.2, 5.37, 10.166], [3.088, 6.288, 1.43], [10.773, 8.808, 4.821], [3.748, 11.388, 6.023], [5.85, 0.88, 3.896], [11.374, 3.543, 11.106], [7.559, 10.806, 4.983], [2.687, 6.576, 10.105], [12.788, 0.312, 12.018], [2.275, 4.329, 0.901], [12.619, 5.397, 7.145], [4.903, 5.472, 4.776], [3.488, 8.014, 6.895], [11.11, 12.45, 5.054], [3.148, 0.003, 1.252], [9.002, 5.148, 0.029], [0.495, 4.809, 0.127], [12.349, 9.112, 0.297], [8.021, 0.247, 6.737], [8.083, 11.239, 10.376], [4.09, 12.048, 2.529], [8.308, 7.004, 10.368], [1.308, 5.991, 4.606], [2.1, 7.585, 0.241], [0.67, 11.985, 8.874], [6.616, 7.873, 11.138], [5.298, 11.151, 7.3], [12.914, 5.18, 5.044], [9.322, 1.789, 0.207], [5.432, 11.525, 12.544], [9.97, 11.113, 2.184], [11.557, 10.807, 11.048], [11.076, 12.464, 12.102], [2.664, 0.493, 11.214], [0.055, 7.166, 7.625], [7.26, 7.722, 6.109], [6.038, 5.608, 8.358], [2.55, 4.36, 7.454], [2.81, 13.216, 6.128], [8.243, 3.62, 5.01], [4.164, 3.379, 10.576], [5.691, 0.537, 9.536], [10.744, 0.146, 8.791], [5.604, 6.292, 11.96], [3.261, 10.269, 2.07], [9.993, 2.707, 4.42], [11.668, 6.867, 11.529], [0.729, 8.771, 3.446], [7.026, 8.914, 4.414], [12.737, 5.633, 1.652], [6.071, 1.715, 13.118], [8.81, 8.696, 0.03], [11.071, 2.355, 6.141], [2.594, 2.652, 4.241], [1.819, 10.823, 12.252]]}}, "run_times": ["a learned potential's quench at 0.5 K/ps in LAMMPS, 4 melts to a run, 4 runs (400 atoms): 6,098 to 6,689 s each on 4 vCPUs (AMD EPYC).", "a learned potential's quench of 6 small cells in LAMMPS (81 atoms): 247 s on 4 vCPUs (AMD EPYC).", "r²SCAN-D3 relaxation, 6 runs (81 atoms): 79 to 479 s each on 16 vCPUs (AMD EPYC, Intel Xeon).", "r²SCAN-D3 single point, 6 runs (81 atoms): 7 to 17 s each on 16 vCPUs (AMD EPYC, Intel Xeon).", "HSE06 single point, 5 runs (81 atoms): 17 to 48 s each on 16 vCPUs (AMD EPYC, Intel Xeon).", "HSE06 single point (81 atoms): 254 s on 16 vCPUs (Intel Xeon)."]}